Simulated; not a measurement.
{"material": "amorphous Ge₂₀Si₉S₇₁", "family": "chalcogenide glasses", "design": {"Ge": 20, "As": 0, "Sb": 0, "Si": 9, "Ga": 0, "chalcogens": {"S": 100}}, "nominal_atomic_percent": {"Ge": 20, "Si": 9, "S": 71.0}, "method": "One small cell of this glass, which a learned potential quenched from the melt. r²SCAN-D3 in the DFT code relaxed the atoms without spin, in a cell whose volume the potential had set, and HSE06 was run on the result. A gap lies between a cell's highest filled and lowest empty levels at Γ. The gap without tail states leaves about four orbitals per hundred atoms out of each band. The formation energy is from the elements' crystals, with no correction. The quench is many orders of magnitude faster than any real melt's, and the glass has no hydrogen or pores, so a deposited film may be denser or lighter. This composition may crystallise or unmix when it is really melted. In tests r²SCAN-D3 lowered the potential's resting cells by 20 to 75 meV/atom, so the potential's structures are approximate.", "check_against_measurements": "None of these values has been checked against measurements.", "atoms_in_the_cell": {"Ge": 16, "S": 56, "Si": 7}, "shows_crystalline_order": false, "formation_energy_ev_per_atom": -0.334, "r2scan_gap_ev": 0.625, "r2scan_gap_without_tail_states_ev": 2.432, "hse06_gap_ev": 1.228, "hse06_gap_without_tail_states_ev": 3.155, "relaxation": {"converged": true, "steps": 18, "energy_change_ev": -1.437, "largest_force_left_ev_per_angstrom": 0.056}, "structure_from_the_learned_potential": {"cubic_cell_side_angstrom": 13.575, "positions_angstrom": {"Ge": [[8.472, 5.036, 9.828], [4.631, 7.39, 6.837], [6.633, 0.606, 1.514], [9.547, 2.551, 11.66], [1.662, 1.388, 12.697], [5.962, 4.059, 1.057], [5.676, 5.868, 11.797], [11.051, 10.768, 5.835], [3.899, 12.439, 0.336], [10.954, 5.311, 4.09], [1.69, 4.74, 5.168], [7.414, 4.514, 3.94], [9.42, 0.367, 0.449], [3.747, 10.171, 6.379], [0.295, 4.632, 2.106], [13.294, 10.934, 12.335]], "S": [[8.197, 3.156, 8.585], [1.78, 3.503, 11.957], [1.222, 6.109, 3.473], [3.383, 8.517, 1.585], [12.094, 11.816, 7.483], [12.468, 9.041, 9.783], [2.911, 0.983, 7.221], [12.393, 12.196, 0.413], [9.16, 4.805, 11.919], [3.455, 5.754, 7.849], [3.587, 3.583, 4.916], [6.425, 7.326, 13.351], [4.583, 9.195, 8.186], [6.467, 6.08, 9.732], [12.387, 9.807, 4.342], [11.633, 5.994, 9.23], [0.114, 5.716, 0.152], [3.555, 6.62, 12.044], [9.739, 12.476, 5.296], [7.407, 0.562, 12.992], [10.305, 7.218, 3.106], [6.974, 6.747, 4.485], [5.311, 2.245, 2.2], [1.997, 11.733, 1.263], [9.725, 6.448, 8.606], [0.659, 1.416, 1.142], [6.73, 6.612, 6.516], [5.461, 12.339, 1.945], [12.01, 7.275, 10.76], [0.42, 2.919, 5.498], [11.129, 1.726, 6.879], [9.38, 4.12, 5.079], [11.572, 10.443, 10.995], [0.379, 0.373, 11.155], [10.364, 11.907, 0.124], [3.826, 0.787, 12.784], [1.244, 12.088, 11.147], [11.891, 3.813, 2.713], [9.89, 8.946, 6.302], [8.008, 4.62, 1.695], [8.615, 0.545, 2.537], [11.28, 2.583, 10.16], [0.832, 9.052, 12.919], [12.191, 6.351, 5.654], [13.453, 4.139, 12.426], [4.136, 10.661, 12.552], [1.591, 6.03, 7.018], [3.728, 8.395, 5.044], [5.815, 3.721, 12.422], [4.299, 5.406, 1.753], [10.793, 2.01, 13.52], [2.364, 0.257, 4.113], [9.283, 13.489, 8.798], [1.803, 11.233, 6.578], [4.908, 11.942, 5.713], [1.772, 2.92, 1.994]], "Si": [[2.546, 9.948, 0.213], [2.996, 12.888, 5.91], [4.378, 7.054, 0.394], [9.974, 1.94, 8.665], [2.32, 1.944, 5.413], [11.205, 8.072, 4.842], [10.56, 13.276, 7.116]]}}, "structure_relaxed_by_dft": {"cubic_cell_side_angstrom": 13.575, "positions_angstrom": {"Ge": [[8.481, 4.936, 9.869], [5.052, 7.594, 6.899], [6.546, 0.762, 1.006], [9.557, 2.558, 12.151], [1.497, 1.442, 12.554], [5.817, 4.109, 0.952], [5.688, 6.003, 11.759], [10.933, 10.671, 5.844], [3.833, 12.387, 13.163], [10.894, 5.202, 4.118], [1.784, 4.955, 5.375], [7.149, 4.267, 4.103], [9.536, 0.3, 0.58], [4.258, 10.406, 6.565], [0.346, 4.603, 2.223], [13.108, 10.875, 12.36]], "S": [[7.793, 3.061, 8.837], [1.525, 3.544, 11.767], [1.246, 6.129, 3.551], [3.4, 8.594, 1.471], [11.631, 11.713, 7.694], [12.409, 8.977, 9.914], [3.268, 1.232, 7.51], [12.436, 12.066, 0.602], [9.181, 4.712, 12.007], [3.61, 6.129, 7.905], [3.714, 3.863, 5.126], [6.444, 7.319, 13.403], [5.27, 9.4, 8.255], [6.64, 6.252, 9.785], [12.462, 9.689, 4.566], [11.798, 5.822, 9.269], [0.154, 5.745, 0.29], [3.574, 6.731, 11.958], [9.794, 12.451, 5.09], [7.881, 0.962, 12.567], [10.49, 7.115, 3.017], [7.017, 6.614, 4.339], [4.964, 2.094, 1.617], [2.234, 11.798, 1.033], [9.873, 6.233, 8.694], [0.861, 1.369, 1.147], [6.992, 6.6, 6.4], [5.851, 12.292, 0.576], [12.366, 7.061, 10.783], [0.609, 3.135, 5.934], [10.869, 1.636, 7.169], [9.335, 3.913, 4.906], [11.318, 10.104, 11.232], [0.052, 0.358, 11.187], [10.395, 11.809, 0.607], [3.571, 0.694, 12.052], [0.865, 12.073, 10.997], [12.056, 3.682, 2.945], [9.66, 8.885, 6.083], [7.802, 4.384, 1.754], [8.255, 0.467, 2.379], [10.664, 1.745, 10.431], [0.657, 9.061, 13.054], [11.997, 6.254, 5.793], [13.321, 4.27, 12.506], [3.843, 10.463, 12.024], [1.816, 6.505, 7.013], [4.173, 8.676, 5.159], [5.702, 3.848, 12.299], [4.199, 5.447, 1.721], [10.914, 1.995, 0.246], [2.525, 0.492, 4.458], [8.499, 13.354, 8.349], [2.294, 11.409, 6.945], [5.264, 12.259, 5.83], [1.87, 2.953, 1.967]], "Si": [[2.523, 9.914, 0.033], [3.337, 13.119, 6.199], [4.371, 7.078, 0.35], [9.397, 1.669, 8.717], [2.522, 2.197, 5.749], [11.173, 7.979, 4.845], [10.21, 13.181, 7.049]]}}, "run_times": ["a learned potential's quench at 0.5 K/ps in LAMMPS, 4 melts to a run, 4 runs (400 atoms): 6,517 to 7,037 s each on 4 vCPUs (AMD EPYC).", "a learned potential's quench of 6 small cells in LAMMPS (80 atoms): 290 s on 4 vCPUs (AMD EPYC).", "r²SCAN-D3 relaxation, 6 runs (79 to 82 atoms): 73 to 349 s each on 16 vCPUs (AMD EPYC, Intel Xeon).", "r²SCAN-D3 single point, 6 runs (79 to 82 atoms): 10 to 14 s each on 16 vCPUs (AMD EPYC).", "HSE06 single point (80 atoms): 345 s on 16 vCPUs (AMD EPYC).", "HSE06 single point, 5 runs (79 to 82 atoms): 28 to 53 s each on 16 vCPUs (AMD EPYC, Intel Xeon)."]}